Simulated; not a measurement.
{"reaction": "Si(CH3)3(N(CH3)2) + cyclo[NHSiH2NHSiH2] → Si(CH3)3(cyclo[NSiH2NHSiH2]) + HN(CH3)2", "site": "cyclo[NHSiH2NHSiH2] stands for a silazane ring of two Si. The surface is silicon nitride.", "what": "Exchange. It breaks Si–N and H–N, and makes Si–N and H–N.", "about": "In area-selective deposition, unwanted growth often starts at a few sites or flaws of the surface that should stay bare. This is one first reaction at such a site, of a precursor, a fragment of one, an inhibitor, a co-reactant or a by-product. The second reactant is a small molecule that stands for one site of a surface, and its other groups only cap the bonds that would go on into the solid. It's free in the gas, so it lacks the solid's stiffness, crowding and neighbouring sites, and a cap that bends round and binds can set a value or a trend. Each molecule is taken as a monomer, though some dimerise, as many of Al's do. The entropies and rates are those of two free molecules, so they don't give a chance of sticking to a surface. The reaction was listed by rule, so the same pair may react faster in another way, and its molecules may never have been made. A complex may be held by a cap, and needn't be the lowest. Formulas show which atoms were joined at the start, and no multiple bonds.", "method": {"program": "PySCF 2.15.1, in Gaussian basis sets with density fitting. Elements beyond Kr have scalar-relativistic core potentials, and lighter ones no relativity.", "search": "The learned potential OrbMol-v2 searched each molecule's shapes, conformers and spins. It sought the path from random guesses with the bonds half made, and by drawing the free molecules together, and followed each saddle down on both sides. Isomers of one complex are taken to interconvert freely.", "structures": "The lowest few forms of each molecule and the lowest path's saddles were relaxed in ωB97X-D3(BJ), in def2-TZVP with def2-SVP on C and H. So were that path's intermediates, and the reactants' complex and the deepest one where the potential binds them by over 34 kJ/mol, in one whole spin. That functional also gave the harmonic vibrations (by finite differences), the dipoles, the Mayer bond orders and the Hirshfeld charges, whose free atoms are spherical, spin-restricted Hartree–Fock ones.", "energies": "Single points on those structures in def2-TZVPD, with no counterpoise correction. ωB97M-V is the main method, and each molecule has the spin that is lowest in it. Open shells are unrestricted, and so is a singlet saddle, pair's complex or molecule with a partly filled d shell, where ωB97X-D3(BJ) finds that lower. Those states were tested for stability only in that functional, from which the others start. The d⁰ molecules of Cr, Ru and Os were tested too, unless a doubt says otherwise, but are taken as open shells only where all four functionals prefer that by 8 kJ/mol or more, since exact exchange favours it. Other singlet molecules are restricted and untested. r²SCAN has no exact exchange, and usually puts barriers too low. Spin–orbit coupling is left out, but for the levels of free O, OH and halogen atoms, which are from separate first-order PBE0 runs in our DFT code.", "CCSD(T)": "On restricted Hartree–Fock orbitals with a frozen core, in def2-TZVPP, plus MP2's change on going to def2-QZVPP. It isn't extrapolated to a complete basis. Transition metals' outer s and p shells, and the d shells of Ga to Br and In to I, are correlated in these valence bases with no counterpoise correction, which overbinds their saddles and complexes (by up to 26 kJ/mol, or 39%, in a few tests in MP2).", "thermal_terms": "Ideal gases at 1 bar, of rigid rotors with unscaled harmonic vibrations, each in one conformer. The entropy of modes under about 100 cm⁻¹ is damped by Grimme's formula. All the methods share these terms.", "rates": "Transition-state theory from the free reactants over each saddle, with Eckart's tunnelling. That is in series with their meeting, as hard spheres 5 Å across, and with the products' parting, by detailed balance with such a meeting (or for a single product, with its falling apart at kT/h). They're forward rates, in the limit of high pressure, with any complex in a steady state. An error of 10 kJ/mol changes one eightfold at 300 °C. The shared entropies' error can be tenfold too, and isn't in the spread."}, "known_errors": ["Against measurements on small molecules, ωB97M-V missed three of our five marks. Its reaction enthalpies are off by 7 kJ/mol on average (8%) in 27 cases with no transition metal, which passed, and by 20 (24%) in 14 with one, which missed. Its 16 rates of abstraction are off threefold on average, which passed. Its 12 other rates are off twentyfold, and their changes between like cases by 106%, which missed. The worst are its only two of transition metals: Ti(NMe2)4 with NH3 is ten million times too slow, for no known reason, and Fe(CO)4 with H2, which changes spin, 20,000 times too fast. Its 20 activation energies are off by 7 kJ/mol (42%), which missed. In that order CCSD(T), which lacks that Ti case, is off by 6%, 16%, elevenfold, eightfold and 21%. Four more cases have no calculated rate. Nearly all the rates are of silanes and germanes, and none is of Mo, W, Ru, Rh or Ir, nor of an exchange between centres, a silylation, an addition to an oxo or a transfer of O.", "In 47 random cases with a rate, most of them small, a separate search from other random starts gave one over ten times higher in 1 (2%), by 300,000 times, and over ten times lower in 2.", "DFT refines only the potential's lowest saddle for a stage, unless that fails. ", "No site's model was checked against a measurement on a surface. So a small difference between two sites may be chance."], "molecules": {"Si(CH3)3(N(CH3)2)": {"spin": "singlet", "reacting_bonds": ["Si–N 1.74 Å, order 1.07"], "charges_e": ["Si +0.41"], "dipole_D": 0.31, "symmetry_number": 1}, "cyclo[NHSiH2NHSiH2]": {"spin": "singlet", "reacting_bonds": ["H–N 1.00 Å, order 0.96"], "dipole_D": 0.0, "symmetry_number": 4}, "Si(CH3)3(cyclo[NSiH2NHSiH2])": {"spin": "singlet", "reacting_bonds": ["Si–N 1.73 Å, order 1.06"], "charges_e": ["Si +0.43"], "dipole_D": 0.3, "symmetry_number": 1}, "HN(CH3)2": {"spin": "singlet", "reacting_bonds": ["H–N 1.01 Å, order 0.98"], "dipole_D": 1.07, "symmetry_number": 1}}, "reaction_enthalpy_at_298_K_kJ_mol": {"ωB97M-V": -26.9, "PW6B95-D3(BJ)": -29.8, "PBE0-D3(BJ)": -30.4, "r²SCAN-D4": -29.0, "CCSD(T)": -28.3, "range": "3.5 kJ/mol, 12% of their mean size", "signs": "agree"}, "of_which_zero_point_kJ_mol": 2.9, "reaction_entropy_at_298_K_J_mol_K": 13.3, "ωB97M-V_reaction_free_energy_at_1_bar_kJ_mol": {"100 °C": -31.6, "200 °C": -32.3, "300 °C": -32.8, "400 °C": -33.3}, "paths": [{"whole_spin": "singlet", "tries": 128, "path": "The lowest found. A lower one may exist.", "stages": [{"saddle_between": "the reactants' complex and the products' complex, by descents on the potential, whose saddle is like this one", "imaginary_mode_cm-1": "172i", "enthalpy_over_the_free_reactants_at_298_K_kJ_mol": {"ωB97M-V": 107.4, "PW6B95-D3(BJ)": 107.4, "PBE0-D3(BJ)": 98.9, "r²SCAN-D4": 101.3, "range": "8.5 kJ/mol, 8% of their mean size", "signs": "agree"}, "of_which_zero_point_kJ_mol": 6.9, "entropy_at_298_K_J_mol_K": -191.0, "parting": ["Si–N 1.90 Å, order 0.74", "H–N 1.60 Å, order 0.22"], "forming": ["Si–N 2.43 Å, order 0.34", "H–N 1.08 Å, order 0.74"], "charge_on_the_first_reactants_atoms_e": 0.36, "structure_Å": "C 0.00 0.00 0.00; H 0.13 0.16 1.08; H 0.76 -0.72 -0.35; H -1.00 -0.41 -0.19; N 0.17 1.28 -0.71; C 0.02 1.14 -2.16; H -1.02 0.93 -2.43; H 0.66 0.32 -2.53; H 0.34 2.08 -2.65; Si -0.76 2.75 0.04; C -2.52 2.02 -0.11; H -3.23 2.77 0.28; H -2.82 1.80 -1.14; H -2.67 1.11 0.50; C -0.52 2.90 1.89; H -1.46 2.77 2.44; H 0.21 2.16 2.26; H -0.10 3.89 2.12; C -0.86 4.28 -1.03; H -1.91 4.55 -1.24; H -0.35 4.14 -2.00; H -0.35 5.11 -0.53; N 3.96 3.99 0.07; H 4.82 4.49 0.17; Si 2.84 3.26 1.19; H 3.26 1.92 1.72; H 2.57 4.09 2.41; N 1.62 3.21 -0.02; H 1.11 1.77 -0.49; Si 2.67 4.05 -1.10; H 2.26 5.43 -1.50; H 2.94 3.34 -2.39"}]}], "rates": {"°C": [100, 200, 300, 400], "log10_rate_constant_cm3_per_molecule_and_s": {"ωB97M-V": [-31.5, -28.2, -26.1, -24.6], "PW6B95-D3(BJ)": [-31.5, -28.2, -26.1, -24.6], "PBE0-D3(BJ)": [-30.3, -27.3, -25.3, -23.9], "r²SCAN-D4": [-30.6, -27.6, -25.5, -24.1], "range": [1.2, 0.9, 0.8, 0.7]}, "ωB97M-V_log10_chance_per_collision": [-22.0, -18.8, -16.7, -15.2], "ωB97M-V_limited_at_300_°C_by": "a saddle", "ωB97M-V_tunnelling_factor_at_the_highest_saddle": [1.0, 1.0, 1.0, 1.0]}, "doubts": ["Some of these results are doubtful; see the notes after them."], "notes_on_the_results": {"doubts": ["cyclo[NHSiH2NHSiH2] has an imaginary mode, of 164i cm⁻¹, which is counted as real. A lower structure may lie near."]}, "run_times": ["search over shapes, conformers and spins, with the learned potential OrbMol-v2, 4 runs (10 to 22 atoms): 25 to 74 s each on 4 vCPUs (AMD EPYC, Intel Xeon).", "ωB97X-D3(BJ) relaxations and vibrations, and single points in four functionals, in PySCF, 3 runs (10 to 22 atoms): 187 to 1,384 s each on 8 vCPUs (AMD EPYC, Intel Xeon).", "ωB97X-D3(BJ) relaxations and vibrations, and single points in four functionals, in PySCF (10 atoms): 95 s on 4 vCPUs (AMD EPYC).", "search for a reaction's path, with the learned potential OrbMol-v2, 2 runs (32 atoms): 1,266 to 1,447 s each on 16 vCPUs (AMD EPYC).", "ωB97X-D3(BJ) saddle search and vibrations, and single points in four functionals, in PySCF (32 atoms): 2,973 s on 16 vCPUs (AMD EPYC).", "CCSD(T) in a triple-zeta basis, and MP2 in that and a quadruple-zeta one, in PySCF, 2 runs (22 atoms): 2,165 to 4,630 s each on 32 vCPUs (AMD EPYC).", "CCSD(T) in a triple-zeta basis, and MP2 in that and a quadruple-zeta one, in PySCF (10 atoms): 264 s on 8 vCPUs (AMD EPYC).", "CCSD(T) in a triple-zeta basis, and MP2 in that and a quadruple-zeta one, in PySCF (10 atoms): 91 s on 4 vCPUs (AMD EPYC)."]}